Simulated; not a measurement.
{"material": "Pm-3m LaAlO₃(110) on P2₁/m ZrSe₃(001)", "family": "junctions of semiconductors and insulators", "design": {"substrate": "ZrSe3", "film": "LaAlO3 Pm-3m", "fit": 1}, "method": "One abrupt interface between two stoichiometric slabs in vacuum, at 0 K, with the film strained to the substrate. Indices are on the axes of each space group's standard setting. Each crystal was relaxed beforehand in r²SCAN+rVV10 in VASP. The learned potential PET-MAD ranked its faces and endings, and with D3 chose the arrangement, and but for magnetic metals and some other magnets set the film's thinning and inner displacements and each slab's far face, which DFT holds as they are. r²SCAN+rVV10 in our DFT code (PAW, 480 eV, dipole correction) relaxed up to 6 Å on each side of the interface, and the same atoms of each slab alone, for up to three pairs of endings. The values are those of the pair with the highest work of separation less the cost of its two cuts, which is the potential's less what the bare slabs gain in DFT. Band edges are those of the unstrained bulk crystals in HSE06, plus any spin–orbit shift from r²SCAN in VASP, lined up by the atoms' potentials in each slab's middle, and followed to the interface along any field there.", "check_against_measurements": {"summary": "The valence offsets were compared with published measurements on 103 pairs, whatever face was measured, and the conduction offsets on 40, many of them derived from measured gaps. They were 0.91 and 0.93 eV off (root mean square). Half of the valence offsets were within 0.38 eV, but 19 missed by over 1 eV, and the worst by 3.9 eV. Sorted afterwards, those with a face that is said to be made neutral by a partly filled plane, or with a warning of a field, did no better than predicting no change, and those with a gap of over 6 eV were about 1.2 eV off. The work and the dipole are unchecked. About a fifth of the library was added after this comparison: most of its magnets, ordered alloys and semimetals, every crystal of over 24 atoms, and those with Pr, Nd or a noble gas.", "properties": {"valence offset": {"bar": "missed, with a mean error in a change of 0.92 eV, against a bar of 0.35 and 1.76 for predicting no change", "least_change_taken_as_resolved": "0.95 eV"}, "conduction offset": {"bar": "missed, with a mean error in a change of 0.70 eV, against a bar of 0.35 and 1.42 for predicting no change", "least_change_taken_as_resolved": "0.95 eV"}}}, "warnings": ["Nothing tests how far the two crystals would react in time, or whether this interface could be grown. Other faces, endings or oxygen contents can give very different values."], "caution": "Some of these results are doubtful; see the notes after them.", "substrate": {"formula": "ZrSe3", "space_group": "P2_1/m", "lattice_lengths_A": [5.418, 3.761, 9.544], "face": "(001)", "cells_in_the_ending": 1, "outer_planes_before_relaxing": "Se₂, Zr at 1.7 Å, Se at 2.6 Å", "on_the_relaxed_bare_face": "each element's outermost atom lies at a depth of 0.0 Å for Se and 1.6 Å for Zr", "hse06_gap_eV": 0.95, "r2scan_rvv10_gap_without_spin_orbit_coupling_eV": 0.56, "spin_orbit_coupling_included": true, "bare_ionisation_energy_eV": 5.72, "bare_electron_affinity_eV": 4.77}, "film": {"formula": "LaAlO3", "space_group": "Pm-3m", "lattice_lengths_A": [3.775, 3.775, 3.775], "face": "(110)", "cells_in_the_ending": 1, "outer_planes_before_relaxing": "O, LaAlO at 1.3 Å, O₂ at 2.7 Å (the cut goes through a plane of O₂, and leaves it partly filled, with O)", "on_the_relaxed_bare_face": "each element's outermost atom lies at a depth of 0.0 Å for O, 0.9 Å for La and 1.1 Å for Al", "note": "The lattice lengths are the unstrained crystal's, and the bare levels the strained film's.", "hse06_gap_eV": 4.87, "r2scan_rvv10_gap_without_spin_orbit_coupling_eV": 4.0, "spin_orbit_coupling_included": true, "bare_ionisation_energy_eV": 7.4, "bare_electron_affinity_eV": 2.53}, "fit": "1 cell of LaAlO₃(110) on 1 of ZrSe₃(001), with [001] along [010], in 20.4 Å² and 59 atoms; the film is strained by +1.5% and −0.4% in the plane and +0.0% along its normal", "values": {"valence_offset_eV": -1.34, "conduction_offset_eV": 2.59, "work_of_separation_J_per_m2": 0.45, "shortest_distance_across_A": 3.31, "interface_dipole_eV": 0.35, "alignment": "straddling (type I), with the lower conduction edge in ZrSe₃ and the higher valence edge in ZrSe₃"}, "standard_errors": {}, "definitions": {"valence_offset_eV": "The film's valence edge less the substrate's.", "conduction_offset_eV": "The film's conduction edge less the substrate's.", "work_of_separation_J_per_m2": "The energy to part the interface into two relaxed slabs, with the film still strained.", "shortest_distance_across_A": "The shortest distance between an atom of the substrate and one of the film.", "interface_dipole_eV": "How far joining raises the film's levels against the substrate's, from where a common vacuum level puts them."}, "search": ["the learned potential PET-MAD, with D3's dispersion, relaxed 32 placings, and has a work of separation of 0.60 J/m² for this one", "ZrSe₃ ends, before relaxing and in one cell of its face, in Se₂, Zr at 1.7 Å, Se at 2.6 Å", "LaAlO₃ ends, before relaxing and in one cell of its face, in O, LaAlO at 1.3 Å, O₂ at 2.7 Å (the cut goes through a plane of O₂, and leaves it partly filled, with O)"], "other_endings": [], "bonding": "shortest distance across 3.31 Å (O–Se, the film's atom first); contacts within 1.17 times their covalent radii and 0.7 Å of both atoms' shortest: La–Se 4.9 per nm² at 3.44 Å", "structure": {"cell_A": [[3.761, 0.0, 0.0], [0.0, 5.418, 0.0], [0.0, 0.0, 60.48]], "symbols": "Se Se Zr Se Se Zr Se Se Se Se Zr Se Se Zr Se Se Se Se Zr Se Se Zr Se Se O La Al O O O La Al O O O La Al O O O La Al O O O La Al O O O La Al O O O La Al O O", "substrate_atoms": 24, "positions_from_the_learned_potential_A": [[0.94, 5.23, 7.45], [0.93, 2.16, 7.48], [2.82, 0.98, 9.1], [2.82, 3.69, 10.09], [0.94, 0.98, 11.08], [0.94, 3.69, 12.07], [2.82, 2.49, 13.67], [2.82, 4.84, 13.73], [0.94, 1.06, 16.91], [0.94, 3.41, 16.97], [2.82, 2.21, 18.57], [2.82, 4.92, 19.54], [0.94, 2.21, 20.56], [0.94, 4.92, 21.53], [2.82, 3.72, 23.14], [2.82, 0.66, 23.19], [0.94, 2.29, 26.37], [0.94, 4.64, 26.43], [2.82, 3.45, 28.03], [2.82, 0.75, 29.01], [0.94, 3.45, 30.02], [0.94, 0.75, 30.99], [2.82, 4.93, 32.51], [2.82, 1.86, 32.74], [0.94, 3.91, 53.03], [2.82, 2.95, 52.07], [0.94, 0.01, 51.96], [2.82, 0.31, 52.14], [0.94, 1.58, 50.83], [0.94, 4.35, 50.51], [2.82, 0.22, 49.33], [0.94, 2.89, 49.35], [2.82, 2.86, 49.36], [0.94, 4.18, 47.94], [0.94, 1.49, 48.07], [2.82, 2.89, 46.68], [0.94, 0.18, 46.68], [2.82, 0.18, 46.68], [0.94, 1.54, 45.35], [0.94, 4.25, 45.35], [2.82, 0.18, 44.01], [0.94, 2.89, 44.01], [2.82, 2.89, 44.01], [0.94, 4.25, 42.68], [0.94, 1.54, 42.68], [2.82, 2.89, 41.34], [0.94, 0.18, 41.34], [2.82, 0.18, 41.34], [0.94, 1.48, 39.96], [0.94, 4.17, 40.1], [2.81, 0.22, 38.69], [0.94, 2.89, 38.67], [2.82, 2.86, 38.69], [0.94, 4.37, 37.55], [0.94, 1.62, 37.18], [2.82, 2.95, 35.91], [0.94, 0.03, 36.1], [2.82, 0.28, 35.97], [0.94, 3.97, 35.01]], "relaxed_positions_A": [[0.94, 5.23, 7.45], [0.93, 2.16, 7.48], [2.82, 0.98, 9.1], [2.82, 3.69, 10.09], [0.94, 0.98, 11.08], [0.94, 3.69, 12.07], [2.82, 2.49, 13.67], [2.82, 4.84, 13.73], [0.94, 1.06, 16.91], [0.94, 3.41, 16.97], [2.82, 2.21, 18.57], [2.82, 4.92, 19.54], [0.94, 2.21, 20.56], [0.94, 4.92, 21.53], [2.82, 3.72, 23.14], [2.82, 0.66, 23.19], [0.94, 2.29, 26.37], [0.94, 4.64, 26.43], [2.82, 3.45, 28.03], [2.82, 0.75, 29.0], [0.94, 3.45, 30.02], [0.94, 0.74, 30.99], [2.82, 4.93, 32.51], [2.82, 1.85, 32.73], [0.94, 3.91, 53.09], [2.82, 2.95, 52.13], [0.94, 0.01, 52.03], [2.82, 0.31, 52.2], [0.94, 1.58, 50.89], [0.94, 4.36, 50.57], [2.82, 0.22, 49.39], [0.94, 2.89, 49.41], [2.82, 2.86, 49.42], [0.94, 4.18, 48.01], [0.94, 1.49, 48.13], [2.82, 2.89, 46.74], [0.94, 0.18, 46.74], [2.82, 0.18, 46.74], [0.94, 1.54, 45.41], [0.94, 4.25, 45.41], [2.82, 0.18, 44.07], [0.94, 2.89, 44.07], [2.82, 2.89, 44.07], [0.94, 4.25, 42.74], [0.94, 1.54, 42.74], [2.82, 2.89, 41.4], [0.94, 0.18, 41.4], [2.82, 0.18, 41.4], [0.94, 1.48, 40.0], [0.94, 4.18, 40.14], [2.82, 0.21, 38.74], [0.94, 2.89, 38.72], [2.82, 2.86, 38.72], [0.94, 4.36, 37.58], [0.94, 1.6, 37.23], [2.82, 2.94, 35.99], [0.94, 0.01, 36.13], [2.82, 0.3, 35.99], [0.94, 3.95, 35.05]], "largest_force_eV_per_A": 0.012}, "notes_on_the_results": {"warnings": ["LaAlO₃'s bare levels, and so the dipole, are those of its partly filled plane, and may be far from a real surface's. So may the line-up, where the crystals hardly bond."]}, "run_times": ["structure search with the learned potential PET-MAD and D3 (59 atoms): 125 s on 16 vCPUs (AMD EPYC).", "r²SCAN+rVV10 potentials and edges of a bulk crystal in our DFT code, 2 runs (5 to 8 atoms): 4 to 10 s each on 16 vCPUs (AMD EPYC).", "HSE06 band edges of a bulk crystal in our DFT code, 2 runs (5 to 8 atoms): 5 to 9 s each on 16 vCPUs (AMD EPYC).", "r²SCAN+rVV10 relaxation of a slab in our DFT code, 3 runs (24 to 59 atoms): 40 to 273 s each on 16 vCPUs (Intel Xeon).", "r²SCAN+rVV10 single point of a slab in our DFT code, 3 runs (24 to 59 atoms): 20 to 73 s each on 16 vCPUs (Intel Xeon)."]}